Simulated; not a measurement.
{"material": "amorphous Si₆₇Ta₂₄Y₉ oxynitride with 18% N", "family": "silicate, aluminate and oxynitride glasses", "design": {"Al": 0, "Mg": 0, "Sr": 0, "La": 0, "Y": 9, "Sc": 0, "Ta": 24, "Ti": 0, "nitrogen": 18}, "nominal_atomic_percent": {"Si": 23.07, "Ta": 8.27, "Y": 3.1, "O": 53.76, "N": 11.8}, "method": "One small cell of this glass, which a learned potential quenched from the melt. r²SCAN in the DFT code relaxed the atoms without spin, in a cell whose volume the potential had set, and HSE06 was run on the result. A gap lies between a cell's highest filled and lowest empty levels at Γ, so tail and defect states count. The formation energy is from the elements' crystals and O₂ and N₂ molecules, with no correction. The quench is many orders of magnitude faster than any real melt's, and the glass has no hydrogen or pores, so a deposited film may be denser or lighter. This composition may crystallise, unmix or lose nitrogen when it is really melted.", "check_against_measurements": "None of these values has been checked against measurements.", "atoms_in_the_cell": {"N": 9, "O": 43, "Si": 18, "Ta": 7, "Y": 2}, "shows_crystalline_order": false, "formation_energy_ev_per_atom": -2.587, "r2scan_gap_ev": 2.838, "hse06_gap_ev": 3.809, "relaxation": {"converged": true, "steps": 8, "energy_change_ev": -0.224, "largest_force_left_ev_per_angstrom": 0.035}, "structure_from_the_learned_potential": {"cubic_cell_side_angstrom": 10.448, "positions_angstrom": {"N": [[0.658, 3.257, 9.761], [9.592, 1.941, 4.284], [6.372, 2.505, 9.792], [4.624, 4.552, 3.601], [0.128, 0.779, 9.943], [6.338, 5.126, 8.849], [3.493, 8.619, 8.296], [4.772, 7.026, 0.007], [5.395, 9.885, 10.062]], "O": [[6.879, 6.381, 3.723], [10.386, 6.017, 10.319], [1.51, 1.719, 1.592], [9.54, 2.495, 1.604], [3.576, 7.257, 3.879], [0.324, 5.007, 7.804], [6.973, 0.729, 6.66], [3.828, 1.928, 2.675], [4.163, 6.079, 7.494], [5.48, 1.311, 4.663], [1.626, 6.994, 6.995], [10.125, 5.559, 5.323], [2.145, 5.164, 5.357], [4.394, 9.8, 3.277], [8.313, 0.315, 0.988], [6.199, 1.102, 2.139], [0.942, 2.497, 6.663], [9.552, 8.665, 10.337], [2.377, 6.483, 9.472], [5.681, 8.361, 5.033], [1.766, 3.776, 3.137], [8.085, 2.767, 7.805], [9.551, 8.176, 2.617], [3.197, 9.113, 5.587], [9.64, 0.723, 7.1], [2.662, 6.026, 1.745], [8.311, 8.069, 5.05], [4.432, 0.403, 6.992], [8.056, 0.26, 9.053], [7.497, 3.247, 3.327], [6.222, 4.923, 1.129], [7.518, 6.947, 0.329], [6.656, 6.271, 6.3], [2.878, 1.816, 8.9], [5.289, 2.859, 6.866], [6.04, 7.764, 8.35], [9.122, 5.54, 2.228], [1.89, 1.348, 4.268], [1.735, 0.054, 7.197], [10.407, 9.676, 4.747], [3.79, 4.497, 10.409], [8.701, 4.369, 9.613], [8.126, 10.204, 3.566]], "Si": [[5.808, 6.294, 7.671], [7.384, 3.67, 9.005], [4.937, 0.89, 3.213], [5.51, 1.391, 6.292], [0.888, 5.637, 6.374], [3.212, 9.794, 7.063], [6.202, 6.053, 10.396], [9.14, 8.984, 3.983], [8.184, 1.146, 7.614], [2.873, 7.037, 8.027], [0.329, 2.141, 0.561], [2.257, 2.209, 2.938], [4.197, 8.637, 4.425], [4.894, 8.443, 9.368], [10.295, 4.692, 9.339], [6.901, 7.308, 5.063], [3.348, 6.0, 0.261], [9.264, 10.216, 10.166]], "Ta": [[1.157, 1.671, 8.37], [2.997, 5.437, 3.609], [6.51, 0.774, 0.157], [0.365, 1.021, 5.42], [6.366, 4.748, 2.974], [8.34, 1.524, 2.863], [9.256, 7.014, 1.048]], "Y": [[9.982, 4.221, 3.678], [4.394, 3.321, 8.781]]}}, "structure_relaxed_by_dft": {"cubic_cell_side_angstrom": 10.448, "positions_angstrom": {"N": [[0.623, 3.238, 9.74], [9.61, 1.895, 4.248], [6.389, 2.518, 9.78], [4.647, 4.499, 3.624], [0.135, 0.754, 9.953], [6.308, 5.13, 8.862], [3.507, 8.647, 8.291], [4.756, 7.056, 10.442], [5.387, 9.955, 10.032]], "O": [[6.841, 6.342, 3.77], [10.42, 5.994, 10.354], [1.5, 1.749, 1.586], [9.507, 2.471, 1.587], [3.659, 7.228, 3.908], [0.363, 5.012, 7.788], [6.943, 0.718, 6.681], [3.825, 1.897, 2.655], [4.156, 6.117, 7.546], [5.462, 1.316, 4.669], [1.64, 7.027, 6.992], [10.184, 5.573, 5.295], [2.218, 5.184, 5.388], [4.41, 9.788, 3.269], [8.326, 0.296, 1.021], [6.221, 1.103, 2.161], [0.915, 2.471, 6.639], [9.488, 8.647, 10.353], [2.352, 6.543, 9.506], [5.71, 8.39, 5.053], [1.792, 3.776, 3.173], [8.101, 2.755, 7.818], [9.548, 8.119, 2.62], [3.215, 9.129, 5.572], [9.621, 0.719, 7.079], [2.688, 6.022, 1.782], [8.323, 8.034, 5.044], [4.394, 0.455, 6.99], [8.044, 0.282, 9.084], [7.513, 3.238, 3.358], [6.162, 4.937, 1.156], [7.502, 6.913, 0.328], [6.651, 6.281, 6.333], [2.834, 1.822, 8.838], [5.319, 2.891, 6.857], [6.064, 7.808, 8.357], [9.021, 5.502, 2.218], [1.879, 1.335, 4.247], [1.715, 0.04, 7.163], [10.392, 9.651, 4.743], [3.754, 4.528, 10.373], [8.7, 4.441, 9.554], [8.166, 10.19, 3.547]], "Si": [[5.795, 6.328, 7.704], [7.394, 3.687, 8.98], [4.943, 0.877, 3.216], [5.504, 1.416, 6.3], [0.934, 5.664, 6.367], [3.209, 9.815, 7.049], [6.163, 6.047, 10.396], [9.149, 8.94, 3.967], [8.169, 1.138, 7.611], [2.856, 7.075, 8.056], [0.317, 2.127, 0.539], [2.26, 2.209, 2.926], [4.23, 8.641, 4.427], [4.903, 8.484, 9.357], [10.318, 4.694, 9.321], [6.895, 7.303, 5.092], [3.331, 6.021, 0.268], [9.272, 10.203, 10.186]], "Ta": [[1.121, 1.653, 8.339], [3.04, 5.434, 3.63], [6.553, 0.788, 0.138], [0.383, 0.974, 5.393], [6.373, 4.727, 2.98], [8.342, 1.497, 2.842], [9.238, 6.964, 1.032]], "Y": [[9.964, 4.221, 3.676], [4.395, 3.3, 8.796]]}}, "run_times": ["a learned potential's quench at 7 K/ps in LAMMPS, 4 melts to a run, 4 runs (398 to 403 atoms): 2,854 to 4,070 s each on 4 vCPUs (AMD EPYC, Intel Xeon).", "a learned potential's quench of 6 small cells in LAMMPS (78 atoms): 203 s on 4 vCPUs (AMD EPYC).", "r²SCAN relaxation, 6 runs (78 to 81 atoms): 22 to 74 s each on 16 vCPUs (AMD EPYC, Intel Xeon).", "r²SCAN single point, 6 runs (78 to 81 atoms): 8 to 14 s each on 16 vCPUs (AMD EPYC, Intel Xeon).", "HSE06 single point, 6 runs (78 to 81 atoms): 14 to 33 s each on 16 vCPUs (AMD EPYC, Intel Xeon)."]}